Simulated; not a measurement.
{"property": "nucleation of a metal on a surface: a small cluster, flat against heaped", "metal": "Au", "atoms": 5, "substrate": "bare GaN(10-10)", "series": ["Au clusters on bare GaN(10-10), by the number of atoms", "Clusters of 5 atoms on bare GaN(10-10), by the metal", "Clusters of 5 Au atoms, by the substrate"], "slab": "The slab was cut from the bulk crystal, with 4 bilayers and a bare, relaxed back. The lowest 2 are held. Its cell has 96 atoms.", "method": "Plane-wave PAW DFT, with a dipole correction, a 2×2 k-mesh and 0.03 eV of Gaussian smearing, from which the energies are extrapolated to none. r²SCAN+rVV10 (cutoff 510 eV) chose the structures. PBEsol (510 eV) and rev-vdW-DF2 (510 eV) relaxed those again wherever they give a value, with no wider search. All are on r²SCAN+rVV10's lattice. In the DFT code each final energy had a search for lower electronic states with collinear spins, which doesn't try every magnetic order. There is no spin–orbit, zero-point or thermal term, and no vibrations were calculated. The free atom is in each method's lowest state, which needn't be the real atom's.", "search": "The learned potentials PET-MAD-S v1.6.0 and PET-OMat-S v1.0.0 (with D3) and a third one relaxed 470 random, grown and altered starts, and any that split or came within 4.3 Å of its periodic image was dropped. r²SCAN+rVV10 at 450 eV on a 1×1 k-mesh shifted off Γ began to relax 22 of their low structures, and went on with 5, of which 3 had the full settings. A potential also chose some of the relaxations' steps, but every structure here ends on DFT's own forces (at most 0.06 eV/Å, or 0.08 in the other relaxed methods).", "definitions": "A cluster is heaped if an atom sits on top of others, or stands over 1.2 Å above one and clearly further from the slab, so an upright one counts. Any other is called flat, and can be tilted, puckered or even three-dimensional. Either may be a saddle. One under which a bond of the slab has parted counts apart, as reacted. Reactions, alloying and defects weren't searched for. But for their difference, the energies are of the lower of flat and heaped, and a positive binding is a gain.", "known_errors": "This method missed our own marks against measurements. In r²SCAN+rVV10, dimers' binding on metals had a median error of 47% (0.09 eV; always guessing the measured median gives 34%), too strong in 6 of 14, with the right sign in 10 of 11 changes over 0.1 eV. Lone atoms' binding, nearly all on metals, had a median error of 26% (0.53 eV; always guessing the measured median gives 15%), too strong in 21 of 26, with the right sign in 48 of 62 changes over 0.1 eV. Whether the flat cluster of six is the lower gave the observed wetting in 50 of 59 pairs, and wrongly said 'wets' in 9 and 'does not wet' in 0, while guessing that metals alone are wetted gets 50. No nitride, silica or passivated face was among these. A search of twice the effort from another seed, on 25 random pairs of this sort, ended over 0.1 eV lower for 8 of 129 structures and as much higher for 1 (by at most 1.2 eV, or 11% of that one's binding against free atoms). It found 6 forms that the first hadn't, and missed 3. With a denser mesh (and a metal one layer thicker) or a wider sheet, the binding per atom of 12 clusters of four against free atoms moved by at most 0.09 eV (2%). Heaped less flat moved by at most 0.11 eV (10% of its mean size), but for one case whose new search missed the lowest heap, by 2.0 eV.", "doubts": ["Some of these results are doubtful; see the notes after them."], "note": "Its flat form's atoms differ in height by 0.8 Å, so that form isn't a level layer.", "energies_eV": {"heaped less flat, for the whole cluster (positive if flat is lower)": {"r²SCAN+rVV10": -0.35, "PBEsol": -0.49, "rev-vdW-DF2": -0.39}, "binding per atom, against lone adatoms": {"r²SCAN+rVV10": 0.78, "PBEsol": 0.89, "rev-vdW-DF2": 0.76}, "binding of the last atom, against a lone adatom": {"r²SCAN+rVV10": 0.96, "PBEsol": 1.03, "rev-vdW-DF2": 0.82}, "energy per atom over the bulk metal": {"r²SCAN+rVV10": 0.74, "PBEsol": 0.72, "rev-vdW-DF2": 0.61}, "binding per atom, against free atoms": {"r²SCAN+rVV10": 3.08, "PBEsol": 3.01, "rev-vdW-DF2": 2.76}, "binding against two clusters, of 3 and 2 atoms": {"r²SCAN+rVV10": 0.81, "PBEsol": 0.98, "rev-vdW-DF2": 0.72}}, "agreement_on_the_sign": {"heaped less flat, for the whole cluster (positive if flat is lower)": "all 3 methods agree", "binding per atom, against lone adatoms": "all 3 methods agree"}, "structures_in_r²SCAN+rVV10": {"surface_cell_ang": [[10.85, 0.0], [-4.94, 9.09]], "flat": {"shape": "three-dimensional", "raised_atoms": 0, "distances_between_neighbours_ang": [2.56, 2.69, 2.71, 2.83, 2.84, 3.06], "each_atom's_nearest_in_the_slab_ang": ["Ga 2.76, Ga 3.10", "N 2.13", "Ga 2.71", "N 2.15", "N 2.20"], "heights_over_the_clean_slab's_highest_atom_but_H_ang": [2.48, 1.69, 2.51, 1.66, 1.71], "largest_move_of_a_slab_atom_but_H_ang": 0.43, "bader_charge_e": -0.4, "atoms'_Hirshfeld_moments_muB": [0.0, 0.0, 0.0, 0.0, 0.5], "moment_of_the_cell_muB": 1.0, "highest_filled_and_lowest_empty_level_on_the_mesh_from_the_vacuum_eV": [-5.36, -4.31], "binding_within_the_cluster_lifted_off_and_frozen_eV": 8.08, "binding_of_that_frozen_cluster_to_the_slab_eV": 6.95, "distance_to_its_periodic_image_ang": 5.3, "atoms_from_its_middle_ang": ["Au 0.83 0.61 0.47", "Au 0.19 -2.03 -0.32", "Au -1.72 -0.32 0.50", "Au 2.91 -0.62 -0.35", "Au -2.22 2.36 -0.30"], "nearest_slab_atoms_ang": ["N 0.87 -3.26 -1.92", "N 3.67 -1.74 -2.02", "N -1.62 1.34 -2.15", "Ga -3.15 4.12 -1.89", "Ga -0.73 -0.33 -2.03", "Ga 2.01 1.19 -1.96", "Ga 1.93 -1.92 -2.87", "Ga -0.85 -3.45 -2.83", "Ga -3.36 1.12 -2.90", "Ga 4.76 -0.36 -2.84", "Ga -0.47 2.67 -2.90", "N 0.99 -0.21 -2.92", "N -1.76 -1.72 -2.92", "N 3.77 1.30 -2.87", "N -4.25 2.85 -2.90", "N -1.48 4.35 -2.90", "N 1.16 2.84 -2.02"]}, "heaped": {"shape": "three-dimensional", "raised_atoms": 1, "distances_between_neighbours_ang": [2.56, 2.58, 2.69, 2.77, 2.84, 2.85, 3.07], "each_atom's_nearest_in_the_slab_ang": ["N 4.46", "N 2.07", "Ga 2.66", "N 2.27, Ga 2.49", "N 2.14"], "heights_over_the_clean_slab's_highest_atom_but_H_ang": [4.12, 1.93, 2.71, 1.79, 1.66], "largest_move_of_a_slab_atom_but_H_ang": 0.43, "bader_charge_e": -0.32, "atoms'_Hirshfeld_moments_muB": [0.1, 0.0, 0.0, 0.4, 0.0], "moment_of_the_cell_muB": 1.0, "highest_filled_and_lowest_empty_level_on_the_mesh_from_the_vacuum_eV": [-4.9, -4.27], "binding_within_the_cluster_lifted_off_and_frozen_eV": 8.1, "binding_of_that_frozen_cluster_to_the_slab_eV": 7.28, "distance_to_its_periodic_image_ang": 5.2, "atoms_from_its_middle_ang": ["Au -0.98 0.88 1.68", "Au -1.90 -0.13 -0.52", "Au 0.79 -0.57 0.27", "Au -0.23 2.17 -0.65", "Au 2.31 -2.35 -0.78"], "nearest_slab_atoms_ang": ["N -2.25 -0.46 -2.53", "N 3.05 -3.54 -2.40", "N 0.53 1.11 -2.51", "Ga -0.97 3.88 -2.31", "Ga 1.43 -0.58 -2.31", "Ga -1.34 -2.08 -2.68", "Ga 1.33 -3.68 -3.26", "Ga 4.10 -2.17 -3.24", "Ga -1.16 0.91 -3.36", "N 0.41 -1.94 -3.34", "N 3.14 -0.45 -3.30", "Ga 1.66 2.43 -3.29", "N -2.09 2.60 -3.35"]}}, "lone_adatom": {"binding_against_the_free_atom_eV": {"r²SCAN+rVV10": 2.3, "PBEsol": 2.11, "rev-vdW-DF2": 2.0}, "in_r²SCAN+rVV10": {"each_atom's_nearest_in_the_slab_ang": ["N 2.20, Ga 2.51"], "heights_over_the_clean_slab's_highest_atom_but_H_ang": [1.69], "largest_move_of_a_slab_atom_but_H_ang": 0.28, "bader_charge_e": -0.12, "atoms'_Hirshfeld_moments_muB": [0.5], "moment_of_the_cell_muB": 1.0, "highest_filled_and_lowest_empty_level_on_the_mesh_from_the_vacuum_eV": [-5.32, -4.31]}}, "free_atom's_unpaired_electrons": {"r²SCAN+rVV10": 1.0, "PBEsol": 1.0, "rev-vdW-DF2": 1.0, "HSE06+D3(BJ)": 1.0}, "bulk_metal_cohesive_energy_eV": {"r²SCAN+rVV10": 3.82, "PBEsol": 3.73, "rev-vdW-DF2": 3.37}, "clean_slab_in_r²SCAN+rVV10": {"band_edges_from_the_vacuum_on_a_2x2_mesh_through_Gamma_eV": [-5.87, -3.91]}, "other_runs": "Those of the lone adatom, the clean slab and the other references are in this pair's record of two atoms, and each smaller cluster's in its own.", "notes_on_the_results": {"doubts": ["With 4 and 5 Au a learned potential gave a lower structure that came too near its periodic image, such as an endless chain, so a larger cell may hold a lower and longer shape."]}, "run_times": ["relaxations with a learned potential, and not DFT, 5 runs (101 atoms): 1 to 27 s each on one shared H100.", "search for a cluster's structures on the learned potential PET-MAD-S v1.6.0 (101 atoms): 562 s on 8 vCPUs (AMD EPYC).", "search for a cluster's structures on the learned potential PET-OMat-S v1.0.0 (101 atoms): 255 s on 8 vCPUs (AMD EPYC).", "r²SCAN+rVV10 points of a first look at a cluster, in the DFT code, 7 runs (101 atoms): 77 to 181 s each on 8 vCPUs (AMD EPYC, AMD EPYC 9755).", "r²SCAN+rVV10 points of a first look at a cluster (first steps chosen on PET-OMat-S v1.0.0, corrected to them), in the DFT code, 7 runs (101 atoms): 103 to 353 s each on 8 vCPUs (AMD EPYC, AMD EPYC 9755, Intel Xeon).", "r²SCAN+rVV10 points of a first look at a cluster (first steps chosen on PET-MAD-S v1.6.0, corrected to them), in the DFT code, 8 runs (101 atoms): 93 to 378 s each on 8 vCPUs (AMD EPYC, AMD EPYC 9755, Intel Xeon).", "r²SCAN+rVV10 points that relax a cluster, in the DFT code, 2 runs (101 atoms): 52 to 125 s each on 8 vCPUs (AMD EPYC, Intel Xeon).", "r²SCAN+rVV10 points that relax a cluster (first steps chosen on PET-MAD-S v1.6.0, corrected to them), in the DFT code (101 atoms): 56 s on 8 vCPUs (AMD EPYC).", "r²SCAN+rVV10 points that relax a cluster (first steps chosen on PET-OMat-S v1.0.0, corrected to them), in the DFT code (101 atoms): 60 s on 8 vCPUs (AMD EPYC).", "r²SCAN+rVV10 points that relax a cluster, with the search for lower states, in the DFT code, 3 runs (101 atoms): 310 to 604 s each on 16 vCPUs (Intel Xeon).", "PBEsol points that relax a cluster, with the search for lower states, in the DFT code, 2 runs (101 atoms): 344 to 363 s each on 16 vCPUs (AMD EPYC, AMD EPYC 9755).", "rev-vdW-DF2 points that relax a cluster, with the search for lower states, in the DFT code, 2 runs (101 atoms): 239 to 295 s each on 16 vCPUs (AMD EPYC, Intel Xeon).", "r²SCAN+rVV10 single points of a cluster lifted off its slab, with the search for lower states, in the DFT code, 2 runs (5 atoms): 116 to 175 s each on 8 vCPUs (Intel Xeon)."]}